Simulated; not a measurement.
{"property": "nucleation of a metal on a surface: a small cluster, flat against heaped", "metal": "Cu", "atoms": 3, "substrate": "Cu(111)", "series": ["Cu clusters on Cu(111), by the number of atoms", "Clusters of 3 atoms on Cu(111), by the metal", "Clusters of 3 Cu atoms, by the substrate"], "slab": "The slab was cut from the bulk crystal, and its lowest 32 atoms are held. Its cell has 64 atoms.", "method": "Plane-wave PAW DFT, with a dipole correction, a 3×3 k-mesh and 0.15 eV of Gaussian smearing, from which the energies are extrapolated to none. r²SCAN+rVV10 (cutoff 450 eV) chose the structures. RPBE (420 eV) and PBEsol (420 eV) relaxed those again wherever they give a value, with no wider search. Each of these has its own lattice constant. In the DFT code each final energy had a search for lower electronic states with collinear spins, which doesn't try every magnetic order. There is no spin–orbit, zero-point or thermal term, and no vibrations were calculated. The free atom is in each method's lowest state, which needn't be the real atom's.", "search": "The learned potentials PET-MAD-S v1.6.0 and PET-OMat-S v1.0.0 (with D3) relaxed 200 random, grown and altered starts, and any that split or came within 4.3 Å of its periodic image was dropped. r²SCAN+rVV10 at 450 eV on a 2×2 k-mesh shifted off Γ began to relax 12 of their low structures, and went on with 6, of which 4 had the full settings. A potential also chose some of the relaxations' steps, but every structure here ends on DFT's own forces (at most 0.06 eV/Å, or 0.08 in the other relaxed methods).", "definitions": "A cluster is heaped if an atom sits on top of others, or stands over 1.2 Å above one and clearly further from the slab, so an upright one counts. Any other is called flat, and can be tilted, puckered or even three-dimensional. Either may be a saddle. One under which a bond of the slab has parted counts apart, as reacted. Reactions, alloying and defects weren't searched for. But for their difference, the energies are of the lower of flat and heaped, and a positive binding is a gain.", "known_errors": "This method missed our own marks against measurements. In r²SCAN+rVV10, dimers' binding on metals had a median error of 47% (0.09 eV; always guessing the measured median gives 34%), too strong in 6 of 14, with the right sign in 10 of 11 changes over 0.1 eV. Lone atoms' binding, nearly all on metals, had a median error of 26% (0.53 eV; always guessing the measured median gives 15%), too strong in 21 of 26, with the right sign in 48 of 62 changes over 0.1 eV. Whether the flat cluster of six is the lower gave the observed wetting in 50 of 59 pairs, and wrongly said 'wets' in 9 and 'does not wet' in 0, while guessing that metals alone are wetted gets 50. No nitride, silica or passivated face was among these. A search of twice the effort from another seed, on 25 random pairs of this sort, ended over 0.1 eV lower for 8 of 129 structures and as much higher for 1 (by at most 1.2 eV, or 11% of that one's binding against free atoms). It found 6 forms that the first hadn't, and missed 3. With a denser mesh (and a metal one layer thicker) or a wider sheet, the binding per atom of 12 clusters of four against free atoms moved by at most 0.09 eV (2%). Heaped less flat moved by at most 0.11 eV (10% of its mean size), but for one case whose new search missed the lowest heap, by 2.0 eV.", "energies_eV": {"heaped less flat, for the whole cluster (positive if flat is lower)": {"r²SCAN+rVV10": 1.18, "RPBE": 0.71, "PBEsol": 1.12}, "binding per atom, against lone adatoms": {"r²SCAN+rVV10": 0.23, "RPBE": 0.15, "PBEsol": 0.24}, "binding of the last atom, against a lone adatom": {"r²SCAN+rVV10": 0.46, "RPBE": 0.3, "PBEsol": 0.48}, "energy per atom over the bulk metal": {"r²SCAN+rVV10": 0.72, "RPBE": 0.55, "PBEsol": 0.72}, "binding per atom, against free atoms": {"r²SCAN+rVV10": 3.42, "RPBE": 2.48, "PBEsol": 3.36}}, "agreement_on_the_sign": {"heaped less flat, for the whole cluster (positive if flat is lower)": "all 3 methods agree", "binding per atom, against lone adatoms": "all 3 methods agree"}, "structures_in_r²SCAN+rVV10": {"surface_cell_ang": [[10.07, 0.0], [5.04, 8.72]], "flat": {"shape": "planar", "raised_atoms": 0, "distances_between_neighbours_ang": [2.44, 2.44, 2.44], "each_atom's_nearest_in_the_slab_ang": ["Cu 2.39, Cu 2.39, Cu 2.41", "Cu 2.39, Cu 2.39, Cu 2.41", "Cu 2.39, Cu 2.39, Cu 2.42"], "heights_over_the_clean_slab's_highest_atom_but_H_ang": [1.86, 1.86, 1.86], "largest_move_of_a_slab_atom_but_H_ang": 0.07, "bader_charge_e": 0.09, "atoms'_Hirshfeld_moments_muB": [0.0, 0.0, 0.0], "moment_of_the_cell_muB": 0.0, "work_function_eV": 4.35, "binding_within_the_cluster_lifted_off_and_frozen_eV": 3.76, "binding_of_that_frozen_cluster_to_the_slab_eV": 6.49, "distance_to_its_periodic_image_ang": 7.6, "atoms_from_its_middle_ang": ["Cu 0.00 1.41 0.00", "Cu -1.22 -0.70 0.00", "Cu 1.22 -0.71 0.00"], "nearest_slab_atoms_ang": ["Cu 0.00 -1.51 -1.89", "Cu -1.30 0.75 -1.89", "Cu 1.31 0.75 -1.89", "Cu -2.55 -1.47 -1.87", "Cu 0.00 2.94 -1.87", "Cu 2.55 -1.47 -1.87"]}, "heaped": {"shape": "planar", "raised_atoms": 1, "distances_between_neighbours_ang": [2.31, 2.31, 2.43], "each_atom's_nearest_in_the_slab_ang": ["Cu 3.99", "Cu 2.39, Cu 2.41, Cu 2.41", "Cu 2.40, Cu 2.40, Cu 2.41"], "heights_over_the_clean_slab's_highest_atom_but_H_ang": [3.83, 1.87, 1.87], "largest_move_of_a_slab_atom_but_H_ang": 0.06, "bader_charge_e": 0.07, "atoms'_Hirshfeld_moments_muB": [0.0, 0.0, 0.0], "moment_of_the_cell_muB": 0.0, "work_function_eV": 4.35, "binding_within_the_cluster_lifted_off_and_frozen_eV": 3.95, "binding_of_that_frozen_cluster_to_the_slab_eV": 5.12, "distance_to_its_periodic_image_ang": 7.6, "atoms_from_its_middle_ang": ["Cu 0.00 0.12 1.30", "Cu -1.22 -0.06 -0.65", "Cu 1.22 -0.06 -0.65"], "nearest_slab_atoms_ang": ["Cu 0.00 -0.79 -2.58", "Cu 1.27 1.44 -2.53", "Cu -1.27 1.44 -2.53", "Cu 2.54 -0.77 -2.53", "Cu -2.55 -0.77 -2.53"]}}, "lone_adatom": {"binding_against_the_free_atom_eV": {"r²SCAN+rVV10": 3.19, "RPBE": 2.34, "PBEsol": 3.11}, "in_r²SCAN+rVV10": {"each_atom's_nearest_in_the_slab_ang": ["Cu 2.35, Cu 2.35, Cu 2.35"], "heights_over_the_clean_slab's_highest_atom_but_H_ang": [1.81], "largest_move_of_a_slab_atom_but_H_ang": 0.04, "bader_charge_e": 0.04, "atoms'_Hirshfeld_moments_muB": [0.0], "moment_of_the_cell_muB": 0.0, "work_function_eV": 4.52}}, "free_atom's_unpaired_electrons": {"r²SCAN+rVV10": 1.0, "RPBE": 1.0, "PBEsol": 1.0}, "bulk_metal_cohesive_energy_eV": {"r²SCAN+rVV10": 4.14, "RPBE": 3.04, "PBEsol": 4.08}, "clean_slab_in_r²SCAN+rVV10": {"work_function_eV": 4.93}, "other_runs": "Those of the lone adatom, the clean slab and the other references are in this pair's record of two atoms, and each smaller cluster's in its own.", "run_times": ["search for a cluster's structures on the learned potential PET-MAD-S v1.6.0 (67 atoms): 527 s on 8 vCPUs (AMD EPYC).", "search for a cluster's structures on the learned potential PET-OMat-S v1.0.0 (67 atoms): 144 s on 8 vCPUs (Intel Xeon).", "r²SCAN+rVV10 points of a first look at a cluster (first steps chosen on PET-MAD-S v1.6.0, corrected to them), in the DFT code, 4 runs (67 atoms): 71 to 119 s each on 8 vCPUs (AMD EPYC).", "r²SCAN+rVV10 points of a first look at a cluster (first steps chosen on PET-OMat-S v1.0.0, corrected to them), in the DFT code, 8 runs (67 atoms): 72 to 108 s each on 8 vCPUs (AMD EPYC, Intel Xeon).", "r²SCAN+rVV10 points that relax a cluster (first steps chosen on PET-OMat-S v1.0.0, corrected to them), in the DFT code (67 atoms): 294 s on 8 vCPUs (AMD EPYC).", "r²SCAN+rVV10 points that relax a cluster, with the search for lower states (first steps chosen on PET-MAD-S v1.6.0, corrected to them), in the DFT code, 2 runs (67 atoms): 504 to 593 s each on 16 vCPUs (AMD EPYC).", "r²SCAN+rVV10 points that relax a cluster, with the search for lower states (first steps chosen on PET-OMat-S v1.0.0, corrected to them), in the DFT code, 2 runs (67 atoms): 530 to 552 s each on 16 vCPUs (AMD EPYC).", "RPBE points that relax a cluster, with the search for lower states (first steps chosen on PET-MAD-S v1.6.0, corrected to them), in the DFT code (67 atoms): 240 s on 16 vCPUs (AMD EPYC).", "PBEsol points that relax a cluster, with the search for lower states (first steps chosen on PET-MAD-S v1.6.0, corrected to them), in the DFT code (67 atoms): 320 s on 16 vCPUs (AMD EPYC).", "r²SCAN+rVV10 single points of a cluster lifted off its slab, with the search for lower states, in the DFT code, 2 runs (3 atoms): 59 to 181 s each on 8 vCPUs (AMD EPYC).", "RPBE points that relax a cluster, with the search for lower states (first steps chosen on PET-OMat-S v1.0.0, corrected to them), in the DFT code (67 atoms): 322 s on 16 vCPUs (AMD EPYC).", "PBEsol points that relax a cluster, with the search for lower states (first steps chosen on PET-OMat-S v1.0.0, corrected to them), in the DFT code (67 atoms): 268 s on 16 vCPUs (AMD EPYC)."]}